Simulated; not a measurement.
{"formula": "ZnSb2", "space_group": "P2_1/c", "property": "a calculation that gave no result", "of": {"calculation": "the electrons' response", "settings": {"functional": "hse06"}}, "method": {"name": "the electrons' response in HSE06, for the crystal as relaxed in r²SCAN+rVV10", "program": "dft"}, "notes": ["The remaining notes are on the crystal's structure and ground state.", "Without spin–orbit coupling, a narrow gap in r²SCAN+rVV10 of a compound of Sb, Te, Hg or Tl can be too wide as well as too narrow."], "structure": {"cell": {"a": 10.102, "b": 8.443, "c": 8.788, "beta": 102.55}, "sites": [["Zn", "4e", 0.0888, 0.2488, 0.397], ["Zn", "4e", 0.3857, 0.5993, 0.7217], ["Sb", "4e", 0.0509, 0.7461, 0.3879], ["Sb", "4e", 0.241, 0.5065, 0.9247], ["Sb", "4e", 0.2441, 0.5024, 0.4458], ["Sb", "4e", 0.398, 0.5849, 0.2235]], "relaxed_in": "r²SCAN+rVV10", "starting_structure": "a guess, made by putting other elements into another crystal's structure, and relaxing or resizing it with learned potentials"}, "ground_state": {"method": "r²SCAN+rVV10", "program": "dft", "energy_above_hull_meV_per_atom": 0, "magnetic_order": "none"}, "notes_on_the_results": {"notes": ["It was stopped before it finished."]}, "run_times": {"this_calculation": ["HSE06 single point (24 atoms, 18 k-points): 89 s on 16 vCPUs (Intel Xeon).", "HSE06 DFPT permittivity and Born charges with their ground state, unfinished (24 atoms, 18 k-points): 10 h on 32 vCPUs (Intel Xeon).", "Together these used 320 vCPU-hours."]}}